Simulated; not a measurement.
{"reaction": "Ta((CH3)3CN)(N(CH3)2)3 + HCl → Ta((CH3)3CN)(N(CH3)2)2Cl + HN(CH3)2", "what": "Protolysis in the gas: the Cl of HCl takes the place of N(CH3)2 on Ta, and that leaves with its H.", "abbreviations": {"(CH3)3CN": "tert-butylimido, bound by N"}, "about": "One reaction of two uncharged molecules in the gas. The first is a precursor for atomic layer or chemical vapour deposition, a fragment of one or the product of its earlier exchanges, and the other a co-reactant, etchant, by-product or radical that it may meet. Such reactions run where doses overlap, and are only analogues of those on a surface. The reaction was listed by rule, so the same pair may react faster in another way, and its molecules may never have been made. Each is taken as a monomer, though some, such as BH3 and many of Al's, dimerise. Formulas show which atoms are joined, and no multiple bonds.", "method": {"program": "PySCF 2.15.1, in Gaussian basis sets with density fitting. Elements beyond Kr have scalar-relativistic core potentials, and lighter ones no relativity.", "search": "The learned potential OrbMol-v2 searched each molecule's shapes, conformers and spins. It sought the path from random guesses with the bonds half made, and by drawing the free molecules together, and followed each saddle down on both sides. Isomers of one complex are taken to interconvert freely.", "structures": "The lowest few forms of each molecule and the lowest path's saddles were relaxed in ωB97X-D3(BJ), in def2-TZVP with def2-SVP on C and H. So were that path's intermediates, and the reactants' complex and the deepest one where the potential binds them by over 34 kJ/mol, in one whole spin. That functional also gave the harmonic vibrations (by finite differences), the dipoles, the Mayer bond orders and the Hirshfeld charges, whose free atoms are spherical, spin-restricted Hartree–Fock ones.", "energies": "Single points on those structures in def2-TZVPD, with no counterpoise correction. ωB97M-V is the main method, and each molecule has the spin that is lowest in it. Open shells are unrestricted, and so is a singlet saddle, pair's complex or molecule with a partly filled d shell, where ωB97X-D3(BJ) finds that lower. Those states were tested for stability only in that functional, from which the others start. The d⁰ molecules of Cr, Ru and Os were tested too, unless a doubt says otherwise, but are taken as open shells only where all four functionals prefer that by 8 kJ/mol or more, since exact exchange favours it. Other singlet molecules are restricted and untested. r²SCAN has no exact exchange, and usually puts barriers too low. Spin–orbit coupling is left out, but for the levels of free O, OH and halogen atoms, which are from separate first-order PBE0 runs in our DFT code.", "thermal_terms": "Ideal gases at 1 bar, of rigid rotors with unscaled harmonic vibrations, each in one conformer. The entropy of modes under about 100 cm⁻¹ is damped by Grimme's formula. All the methods share these terms.", "rates": "Transition-state theory from the free reactants over each saddle, with Eckart's tunnelling. That is in series with their meeting, as hard spheres 5 Å across, and with the products' parting, by detailed balance with such a meeting (or for a single product, with its falling apart at kT/h). They're forward rates, in the limit of high pressure, with any complex in a steady state. An error of 10 kJ/mol changes one eightfold at 300 °C. The shared entropies' error can be tenfold too, and isn't in the spread."}, "known_errors": ["Against measurements on small molecules, ωB97M-V missed three of our five marks. Its reaction enthalpies are off by 7 kJ/mol on average (8%) in 27 cases with no transition metal, which passed, and by 20 (24%) in 14 with one, which missed. Its 16 rates of abstraction are off threefold on average, which passed. Its 12 other rates are off twentyfold, and their changes between like cases by 106%, which missed. The worst are its only two of transition metals: Ti(NMe2)4 with NH3 is ten million times too slow, for no known reason, and Fe(CO)4 with H2, which changes spin, 20,000 times too fast. Its 20 activation energies are off by 7 kJ/mol (42%), which missed. In that order CCSD(T), which lacks that Ti case, is off by 6%, 16%, elevenfold, eightfold and 21%. Four more cases have no calculated rate. Nearly all the rates are of silanes and germanes, and none is of Mo, W, Ru, Rh or Ir, nor of an exchange between centres, a silylation, an addition to an oxo or a transfer of O.", "In 47 random cases with a rate, most of them small, a separate search from other random starts gave one over ten times higher in 1 (2%), by 300,000 times, and over ten times lower in 2.", "DFT refines only the potential's lowest saddle for a stage, unless that fails. "], "molecules": {"Ta((CH3)3CN)(N(CH3)2)3": {"spin": "singlet", "reacting_bonds": ["Ta–N 2.00 Å, order 1.06"], "charges_e": ["Ta +0.67"], "dipole_D": 1.52, "symmetry_number": 3}, "HCl": {"spin": "singlet", "reacting_bonds": ["H–Cl 1.28 Å, order 0.99"], "dipole_D": 1.26, "symmetry_number": 1}, "Ta((CH3)3CN)(N(CH3)2)2Cl": {"spin": "singlet", "reacting_bonds": ["Ta–Cl 2.35 Å, order 1.00"], "charges_e": ["Ta +0.64"], "dipole_D": 2.96, "symmetry_number": 1}, "HN(CH3)2": {"spin": "singlet", "reacting_bonds": ["H–N 1.01 Å, order 0.98"], "dipole_D": 1.07, "symmetry_number": 1}}, "reaction_enthalpy_at_298_K_kJ_mol": {"ωB97M-V": -91.1, "PW6B95-D3(BJ)": -93.9, "PBE0-D3(BJ)": -94.9, "r²SCAN-D4": -95.9, "range": "4.8 kJ/mol, 5% of their mean size", "signs": "agree"}, "of_which_zero_point_kJ_mol": 15.3, "reaction_entropy_at_298_K_J_mol_K": 32.5, "ωB97M-V_reaction_free_energy_at_1_bar_kJ_mol": {"100 °C": -103.5, "200 °C": -106.9, "300 °C": -110.1, "400 °C": -113.1}, "paths": [{"whole_spin": "singlet", "tries": 76, "path": "The lowest found. A lower one may exist.", "stages": [{"no_barrier": "On the potential the free reactants can fall together into the products' complex with no barrier. ωB97X-D3(BJ) single points at 21 places on that approach, from +5 to -188 kJ/mol over those molecules in their lowest spins, show none over 4 kJ/mol, though one between two of them wouldn't show, and that functional and basis tend to bind more than ωB97M-V does."}], "lowest_complexes_found": [{"what": "the products' complex", "enthalpy_over_the_free_reactants_at_298_K_kJ_mol": {"ωB97M-V": -156.0, "PW6B95-D3(BJ)": -153.6, "PBE0-D3(BJ)": -153.9, "r²SCAN-D4": -154.3, "range": "2.4 kJ/mol, 2% of their mean size", "signs": "agree"}, "entropy_at_298_K_J_mol_K": -152.0, "parting": ["Ta–N 2.40 Å, order 0.36", "H–Cl 2.62 Å, order 0.02"], "forming": ["Ta–Cl 2.45 Å, order 0.83", "H–N 1.02 Å, order 0.94"], "charge_on_the_first_reactants_atoms_e": 0.15}]}], "rates": {"no_saddle": "The methods enter only by the reaction's free energy, so their agreement says nothing of the rate's error.", "°C": [100, 200, 300, 400], "log10_rate_constant_cm3_per_molecule_and_s": {"hard spheres": [-9.4, -9.4, -9.3, -9.3]}, "ωB97M-V_log10_chance_per_collision": [0.0, 0.0, 0.0, 0.0], "ωB97M-V_limited_at_300_°C_by": "the reactants' meeting, so this is only a ceiling, and the need to line up can make the real rate far lower"}, "run_times": ["search over shapes, conformers and spins, with the learned potential OrbMol-v2, 2 runs (34 to 42 atoms): 184 to 234 s each on 16 vCPUs (AMD EPYC).", "ωB97X-D3(BJ) relaxations and vibrations, and single points in four functionals, in PySCF (42 atoms): 6,239 s on 32 vCPUs (AMD EPYC).", "search over shapes, conformers and spins, with the learned potential OrbMol-v2, 2 runs (2 to 10 atoms): 10 to 25 s each on 4 vCPUs (AMD EPYC).", "ωB97X-D3(BJ) relaxations and vibrations, and single points in four functionals, in PySCF, 2 runs (2 to 10 atoms): 8 to 95 s each on 4 vCPUs (AMD EPYC).", "ωB97X-D3(BJ) relaxations and vibrations, and single points in four functionals, in PySCF (34 atoms): 4,824 s on 16 vCPUs (AMD EPYC).", "search for a reaction's path, with the learned potential OrbMol-v2 (44 atoms): 4,049 s on 16 vCPUs (AMD EPYC).", "ωB97X-D3(BJ) single points along a path, in PySCF (44 atoms): 1,660 s on 32 vCPUs (AMD EPYC).", "ωB97X-D3(BJ) relaxation of a complex, its vibrations, and single points in four functionals, in PySCF (44 atoms): 8,899 s on 32 vCPUs (AMD EPYC)."]}